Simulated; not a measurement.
{"series": "Adsorption of oxidants on GaN(10-10), with one F on each top Ga and one H on each top N", "what_changes": "the oxidant", "about": "These values are gathered from the members' own records, and the series may have further members that aren't given here. A pair of members is compared in the methods that have both. The methods disagree on it if two put it in opposite orders, each by more than any stated margin, and it's otherwise too close to tell if one is within that margin. Signs are counted likewise. A percentage is null where the mean size is within the margin. Agreement between methods doesn't show that they're right.", "quantities": [{"quantity": "adsorption energy, in eV", "methods_and_checks": ["Plane-wave PAW DFT, with one adsorbate in a periodic slab's cell. A learned potential proposed the poses, r²SCAN+rVV10 relaxed the best, and the other functionals took its lowest structure, which they relaxed again on metals and left as it was elsewhere, so another form may be lower in them. Each value is for the lowest structure found in which the adsorbate stays whole, counted from the clean slab and the free adsorbate, and is negative for binding. A member that reacted in every start, or in effect in its lowest structure, is missing. Reactions weren't searched for and no barrier was calculated, so a member with no remark on a lower product may be only metastable too. Members can also differ in their cell, as each one's coverage shows, and unlike surfaces in their slab's thickness and in how fully they're ended."], "members": [{"member": "H2O", "note": "1.0 per nm²; hydrogen-bonded; its class is unchecked against measurements", "r²SCAN+rVV10": -0.73, "rev-vdW-DF2": -0.64, "RPBE-D3": -0.61, "HSE06-D3": -0.68, "ωB97M-V": -0.71}, {"member": "O2", "note": "1.0 per nm²; no bond to the surface; the search also met a lower product of a reaction, at -1.06 eV in r²SCAN+rVV10; its class is unchecked against measurements", "r²SCAN+rVV10": -0.2, "rev-vdW-DF2": -0.14, "RPBE-D3": -0.14, "HSE06-D3": -0.15, "ωB97M-V": -0.19}, {"member": "O3", "note": "1.0 per nm²; hydrogen-bonded; its class is unchecked against measurements", "r²SCAN+rVV10": -0.46, "rev-vdW-DF2": -0.36, "RPBE-D3": -0.33, "HSE06-D3": -0.35, "ωB97M-V": -0.42}], "agreement": {"margin": 0.05, "all methods": {"on_each_member's_sign": {"agree": 3, "disagree": 0}, "on_each_pair's_order": {"agree": 3, "disagree": 0}}, "rev-vdW-DF2 against r²SCAN+rVV10": {"on_each_member's_sign": {"agree": 3, "disagree": 0}, "on_each_pair's_order": {"agree": 3, "disagree": 0}, "mean_difference": 0.0833, "mean_absolute_difference_as_percent_of_the_mean_size": 18.0, "mean_absolute_difference_in_changes_between_members_as_percent_of_their_mean_size": 7.5}, "RPBE-D3 against r²SCAN+rVV10": {"on_each_member's_sign": {"agree": 3, "disagree": 0}, "on_each_pair's_order": {"agree": 3, "disagree": 0}, "mean_difference": 0.103, "mean_absolute_difference_as_percent_of_the_mean_size": 22.3, "mean_absolute_difference_in_changes_between_members_as_percent_of_their_mean_size": 13.2}, "HSE06-D3 against r²SCAN+rVV10": {"on_each_member's_sign": {"agree": 3, "disagree": 0}, "on_each_pair's_order": {"agree": 3, "disagree": 0}, "mean_difference": 0.07, "mean_absolute_difference_as_percent_of_the_mean_size": 15.1, "mean_absolute_difference_in_changes_between_members_as_percent_of_their_mean_size": 11.3}, "ωB97M-V against r²SCAN+rVV10": {"on_each_member's_sign": {"agree": 3, "disagree": 0}, "on_each_pair's_order": {"agree": 3, "disagree": 0}, "mean_difference": 0.0233, "mean_absolute_difference_as_percent_of_the_mean_size": 5.0, "mean_absolute_difference_in_changes_between_members_as_percent_of_their_mean_size": 5.7}}}]}